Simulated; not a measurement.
{"material": "Pnma PtSi(100) on F-43m GaSb(110)", "family": "metals on semiconductors and insulators", "design": {"substrate": "GaSb", "film": "PtSi", "fit": 1}, "method": "One abrupt interface between two stoichiometric slabs in vacuum, at 0 K, with the film strained to the substrate. Indices are on the axes of each space group's standard setting. Each crystal was relaxed beforehand in r²SCAN+rVV10 in VASP. The learned potential PET-MAD ranked its faces and endings, and with D3 chose the arrangement, and but for magnetic metals and some other magnets set the film's thinning and inner displacements and each slab's far face, which DFT holds as they are. r²SCAN+rVV10 in our DFT code (PAW, 480 eV, dipole correction) relaxed up to 6 Å on each side of the interface, and the same atoms of each slab alone, for up to three pairs of endings. The values are those of the pair with the highest work of separation less the cost of its two cuts, which is the potential's less what the bare slabs gain in DFT. Band edges are those of the unstrained bulk crystals in HSE06, plus any spin–orbit shift from r²SCAN in VASP, lined up by the atoms' potentials in each slab's middle, and followed to the interface along any field there.", "check_against_measurements": {"summary": "The barriers were compared with published measurements on 249 pairs, whatever face was measured and with a pair's two barriers related by its measured gap, and were 0.45 eV off for electrons and 0.53 for holes (root mean square), with the largest misses on wide gaps. Their differences between two substrates under one metal beat predicting none, though for electrons only narrowly without the gaps of over 5 eV, but those between two metals on one substrate didn't: they were 0.44 eV off against 0.38, though 70% of those measured at 0.2 eV or more had the right sign. The works were compared with those of 62 pairs, mostly from liquid drops on ceramics or glass and then raised by 28% (the median by which the solid metals' calculated surface energies exceed their liquids' measured surface tensions), and were 0.76 J/m² too high on average, most of all on nitrides, SiC and diamond, and their differences were worse than predicting none (1.04 against 0.54 J/m²). The dipole is unchecked. Where two metals' barriers were calculated to differ by 0.65 eV or more, the measured difference was typically a third of that, so a ranking of metals is the calculation's, and may not hold in real contacts. The 25 electron barriers that were calculated at 0.6 eV or less, with 1.5 eV or more for holes, were 0.5 eV too low on average. About a fifth of the library was added after this comparison: most of its magnets, ordered alloys and semimetals, every crystal of over 24 atoms, and those with Pr, Nd or a noble gas. Eleven electron barriers with those metals, seven of them Cr's, were then 0.77 eV off, or 0.43 without Cr on BN, which was 2.2 eV too low. Three more were stopped unfinished.", "properties": {"electron barrier": {"bar": "missed, with an error in a change of substrate of 0.63 eV, against a bar of 0.40 and 1.31 for predicting no change", "least_change_taken_as_resolved": "0.65 eV"}, "hole barrier": {"bar": "missed, with an error in a change of substrate of 0.80 eV, against a bar of 0.40 and 1.71 for predicting no change", "least_change_taken_as_resolved": "0.8 eV"}}, "failed": {"a barrier's change between two metals on one substrate": "an error of 0.44 eV, against a bar of 0.40 and 0.38 for predicting no change", "work of separation": "an error in a change of 1.04 J/m², against a bar of 0.45 and 0.54 for predicting no change"}}, "known_limit": "Against measurements of liquid metals on crystals with a gap, this method's works of separation did worse than predicting no change. They are those of ideal, clean faces, and can be many times the measured ones, above all on diamond, SiC and nitrides. Our DFT code often warns that a k-mesh, which is shifted off Γ, lacks the crystal's symmetry. For 107 bulk crystals with that warning, the HSE06 gaps were within 0.1 eV of VASP's. Its effect on the slabs is untested.", "warnings": ["Nothing tests how far the two crystals would react in time, or whether this interface could be grown. Other faces, endings or oxygen contents can give very different values."], "substrate": {"formula": "GaSb", "space_group": "F-43m", "lattice_lengths_A": [6.11, 6.11, 6.11], "face": "(110)", "cells_in_the_ending": 1, "outer_planes_before_relaxing": "GaSb, GaSb at 2.2 Å", "on_the_relaxed_bare_face": "each element's outermost atom lies at a depth of 0.0 Å for Sb and 0.8 Å for Ga", "hse06_gap_eV": 0.61, "r2scan_rvv10_gap_without_spin_orbit_coupling_eV": 0.49, "spin_orbit_coupling_included": true, "bare_ionisation_energy_eV": 4.56, "bare_electron_affinity_eV": 3.95}, "film": {"formula": "PtSi", "space_group": "Pnma", "lattice_lengths_A": [5.611, 3.606, 5.932], "face": "(100)", "cells_in_the_ending": 1, "outer_planes_before_relaxing": "Si, Pt₂ at 1.0 Å, Si at 2.0 Å, Si at 2.8 Å", "on_the_relaxed_bare_face": "each element's outermost atom lies at a depth of 0.0 Å for Si and 0.9 Å for Pt", "note": "The lattice lengths are the unstrained crystal's, and the bare levels the strained film's.", "bare_work_function_eV": 5.13}, "fit": "5 cells of PtSi(100) on 4 of GaSb(110), with [001] along [001], in 105.6 Å² and 188 atoms; the film is strained by +3.0% and −4.2% in the plane and +1.2% along its normal", "values": {"electron_barrier_eV": 0.53, "hole_barrier_eV": 0.08, "work_of_separation_J_per_m2": 1.56, "shortest_distance_across_A": 2.51, "interface_dipole_eV": 0.65}, "standard_errors": {}, "definitions": {"electron_barrier_eV": "The substrate's conduction edge less the Fermi level.", "hole_barrier_eV": "The Fermi level less the substrate's valence edge.", "work_of_separation_J_per_m2": "The energy to part the interface into two relaxed slabs, with the film still strained.", "shortest_distance_across_A": "The shortest distance between an atom of the substrate and one of the film.", "interface_dipole_eV": "How far joining raises the film's levels against the substrate's, from where a common vacuum level puts them."}, "search": ["the learned potential PET-MAD, with D3's dispersion, relaxed 32 placings, and has a work of separation of 1.55 J/m² for this one", "GaSb ends, before relaxing and in one cell of its face, in GaSb, GaSb at 2.2 Å", "PtSi ends, before relaxing and in one cell of its face, in Si, Pt₂ at 1.0 Å, Si at 2.0 Å, Si at 2.8 Å"], "other_endings": [], "bonding": "shortest distance across 2.51 Å (Pt–Ga, the film's atom first); contacts within 1.17 times their covalent radii and 0.7 Å of both atoms' shortest: Pt–Ga 7.6 per nm² at 2.51–2.79 Å, Si–Sb 4.7 per nm² at 2.53–2.64 Å, Pt–Sb 1.9 per nm² at 3.01–3.22 Å", "structure": {"cell_A": [[0.0, 6.11, 0.0], [-17.281, 0.0, 0.0], [0.0, 0.0, 50.4]], "symbols": "Ga Sb Ga Sb Ga Sb Ga Sb Ga Sb Ga Sb Ga Sb Ga Sb Ga Sb Ga Sb Ga Sb Ga Sb Ga Sb Ga Sb Ga Sb Ga Sb Ga Sb Ga Sb Ga Sb Ga Sb Ga Sb Ga Sb Ga Sb Ga Sb Ga Sb Ga Sb Ga Sb Ga Sb Ga Sb Ga Sb Ga Sb Ga Sb Ga Sb Ga Sb Ga Sb Ga Sb Ga Sb Ga Sb Ga Sb Ga Sb Ga Sb Ga Sb Ga Sb Ga Sb Si Pt Pt Si Si Pt Pt Si Si Pt Pt Si Si Pt Pt Si Si Pt Pt Si Si Pt Pt Si Si Pt Pt Si Si Pt Pt Si Si Pt Pt Si Si Pt Pt Si Si Pt Pt Si Si Pt Pt Si Si Pt Pt Si Si Pt Pt Si Si Pt Pt Si Si Pt Pt Si Si Pt Pt Si Si Pt Pt Si Si Pt Pt Si Si Pt Pt Si Si Pt Pt Si Si Pt Pt Si Si Pt Pt Si Si Pt Pt Si Si Pt Pt Si", "substrate_atoms": 88, "positions_from_the_learned_potential_A": [[-8.65, 0.46, 7.62], [-10.81, 1.74, 6.84], [-10.8, 3.03, 9.18], [-8.64, 4.57, 9.31], [-12.96, 0.01, 11.45], [-10.8, 1.55, 11.42], [-10.8, 3.05, 13.6], [-12.96, 4.58, 13.6], [-12.96, 0.0, 15.76], [-10.8, 1.53, 15.76], [-10.8, 3.05, 17.92], [-12.96, 4.58, 17.92], [-12.96, 0.0, 20.08], [-10.8, 1.53, 20.08], [-10.8, 3.05, 22.24], [-12.96, 4.58, 22.24], [-12.98, 6.11, 24.45], [-10.8, 1.48, 24.33], [-10.82, 3.1, 26.38], [-12.94, 4.67, 26.72], [-12.45, 5.79, 29.24], [-10.52, 1.35, 28.36], [-4.33, 0.46, 7.62], [-6.49, 1.74, 6.84], [-6.48, 3.03, 9.18], [-4.32, 4.57, 9.31], [-8.64, 0.01, 11.45], [-6.48, 1.55, 11.42], [-6.48, 3.05, 13.6], [-8.64, 4.58, 13.6], [-8.64, 0.0, 15.76], [-6.48, 1.53, 15.76], [-6.48, 3.05, 17.92], [-8.64, 4.58, 17.92], [-8.64, 0.0, 20.08], [-6.48, 1.53, 20.08], [-6.48, 3.05, 22.24], [-8.64, 4.58, 22.24], [-8.65, 6.04, 24.46], [-6.48, 1.43, 24.31], [-6.48, 3.0, 26.37], [-8.61, 4.5, 26.65], [-8.51, 5.76, 29.09], [-6.47, 1.27, 28.42], [-0.01, 0.46, 7.62], [-2.17, 1.74, 6.84], [-2.16, 3.03, 9.18], [-17.28, 4.57, 9.31], [-4.32, 0.01, 11.45], [-2.16, 1.55, 11.42], [-2.16, 3.05, 13.6], [-4.32, 4.58, 13.6], [-4.32, 0.0, 15.76], [-2.16, 1.53, 15.76], [-2.16, 3.05, 17.92], [-4.32, 4.58, 17.92], [-4.32, 0.0, 20.08], [-2.16, 1.53, 20.08], [-2.16, 3.05, 22.24], [-4.32, 4.58, 22.24], [-4.32, 6.04, 24.46], [-2.17, 1.48, 24.33], [-2.14, 3.09, 26.38], [-4.35, 4.5, 26.64], [-4.44, 5.75, 29.09], [-2.42, 1.34, 28.37], [-12.97, 0.46, 7.62], [-15.13, 1.74, 6.84], [-15.12, 3.03, 9.18], [-12.96, 4.57, 9.31], [-17.28, 0.01, 11.45], [-15.12, 1.55, 11.42], [-15.12, 3.05, 13.6], [0.0, 4.58, 13.6], [0.0, 0.0, 15.76], [-15.12, 1.53, 15.76], [-15.12, 3.05, 17.92], [0.0, 4.58, 17.92], [0.0, 0.0, 20.08], [-15.12, 1.53, 20.08], [-15.12, 3.05, 22.24], [0.0, 4.58, 22.24], [-17.27, 6.11, 24.45], [-15.12, 1.57, 24.39], [-15.12, 3.22, 26.46], [-0.03, 4.66, 26.71], [-0.47, 5.78, 29.23], [-15.12, 1.5, 28.4], [-8.19, 1.84, 43.56], [-9.92, 0.46, 42.69], [-8.19, 4.05, 42.57], [-9.92, 2.72, 41.68], [-8.19, 5.82, 40.91], [-9.92, 1.13, 39.81], [-8.19, 3.51, 39.72], [-9.92, 4.93, 38.83], [-8.19, 1.83, 37.99], [-9.92, 0.43, 37.0], [-8.19, 4.15, 36.93], [-9.92, 2.76, 35.95], [-8.19, 5.78, 35.11], [-9.91, 1.11, 34.19], [-8.19, 3.49, 34.01], [-9.93, 4.9, 33.06], [-8.21, 1.88, 32.19], [-9.94, 0.45, 31.35], [-8.29, 4.2, 31.09], [-10.11, 2.84, 30.37], [-11.65, 1.84, 43.56], [-13.38, 0.46, 42.69], [-11.65, 4.05, 42.57], [-13.38, 2.72, 41.68], [-11.65, 5.82, 40.91], [-13.38, 1.13, 39.81], [-11.65, 3.51, 39.72], [-13.38, 4.93, 38.83], [-11.64, 1.83, 37.99], [-13.37, 0.43, 37.0], [-11.65, 4.15, 36.93], [-13.37, 2.76, 35.95], [-11.61, 5.78, 35.14], [-13.36, 1.08, 34.23], [-11.62, 3.48, 34.05], [-13.39, 4.87, 33.18], [-11.67, 1.86, 32.24], [-13.4, 0.45, 31.44], [-11.95, 4.11, 31.1], [-13.64, 2.6, 30.3], [-15.11, 1.84, 43.56], [-16.83, 0.46, 42.69], [-15.11, 4.05, 42.57], [-16.83, 2.72, 41.68], [-15.1, 5.82, 40.91], [-16.83, 1.13, 39.81], [-15.11, 3.51, 39.72], [-16.83, 4.93, 38.83], [-15.1, 1.83, 37.99], [-16.83, 0.43, 37.0], [-15.1, 4.15, 36.93], [-16.83, 2.76, 35.95], [-15.11, 5.8, 35.17], [-16.86, 1.08, 34.22], [-15.11, 3.45, 34.22], [-16.82, 4.87, 33.17], [-15.11, 1.85, 32.38], [-16.8, 0.45, 31.44], [-15.1, 4.14, 31.46], [-16.57, 2.62, 30.31], [-1.28, 1.84, 43.56], [-3.01, 0.46, 42.69], [-1.28, 4.05, 42.57], [-3.01, 2.72, 41.68], [-1.28, 5.82, 40.91], [-3.01, 1.13, 39.81], [-1.28, 3.51, 39.72], [-3.01, 4.93, 38.83], [-1.28, 1.83, 37.99], [-3.0, 0.43, 37.0], [-1.28, 4.15, 36.93], [-3.0, 2.76, 35.95], [-1.32, 5.78, 35.13], [-3.03, 1.11, 34.19], [-1.31, 3.48, 34.04], [-3.0, 4.9, 33.06], [-1.26, 1.86, 32.24], [-2.99, 0.45, 31.36], [-1.0, 4.12, 31.1], [-2.82, 2.84, 30.37], [-4.74, 1.84, 43.56], [-6.47, 0.46, 42.69], [-4.74, 4.05, 42.57], [-6.47, 2.72, 41.68], [-4.74, 5.82, 40.91], [-6.47, 1.13, 39.81], [-4.74, 3.51, 39.72], [-6.47, 4.93, 38.83], [-4.73, 1.83, 37.99], [-6.46, 0.43, 37.0], [-4.73, 4.15, 36.93], [-6.46, 2.76, 35.95], [-4.75, 5.78, 35.11], [-6.47, 1.11, 34.19], [-4.75, 3.49, 34.01], [-6.47, 4.9, 33.06], [-4.71, 1.88, 32.19], [-6.46, 0.46, 31.37], [-4.64, 4.2, 31.09], [-6.47, 2.86, 30.38]], "relaxed_positions_A": [[-8.65, 0.46, 7.62], [-10.81, 1.74, 6.84], [-10.8, 3.03, 9.18], [-8.64, 4.57, 9.31], [-12.96, 0.01, 11.45], [-10.8, 1.55, 11.42], [-10.8, 3.05, 13.6], [-12.96, 4.58, 13.6], [-12.96, 0.0, 15.76], [-10.8, 1.53, 15.76], [-10.8, 3.05, 17.92], [-12.96, 4.58, 17.92], [-12.96, 0.0, 20.08], [-10.8, 1.53, 20.08], [-10.8, 3.05, 22.24], [-12.96, 4.58, 22.24], [-12.97, 6.14, 24.44], [-10.79, 1.5, 24.33], [-10.86, 3.11, 26.38], [-12.94, 4.74, 26.72], [-12.42, 5.77, 29.26], [-10.51, 1.33, 28.34], [-4.33, 0.46, 7.62], [-6.49, 1.74, 6.84], [-6.48, 3.03, 9.18], [-4.32, 4.57, 9.31], [-8.64, 0.01, 11.45], [-6.48, 1.55, 11.42], [-6.48, 3.05, 13.6], [-8.64, 4.58, 13.6], [-8.64, 0.0, 15.76], [-6.48, 1.53, 15.76], [-6.48, 3.05, 17.92], [-8.64, 4.58, 17.92], [-8.64, 0.0, 20.08], [-6.48, 1.53, 20.08], [-6.48, 3.05, 22.24], [-8.64, 4.58, 22.24], [-8.65, 6.04, 24.47], [-6.48, 1.42, 24.3], [-6.48, 2.97, 26.37], [-8.62, 4.47, 26.66], [-8.54, 5.71, 29.11], [-6.47, 1.18, 28.43], [-0.01, 0.46, 7.62], [-2.17, 1.74, 6.84], [-2.16, 3.03, 9.18], [-17.28, 4.57, 9.31], [-4.32, 0.01, 11.45], [-2.16, 1.55, 11.42], [-2.16, 3.05, 13.6], [-4.32, 4.58, 13.6], [-4.32, 0.0, 15.76], [-2.16, 1.53, 15.76], [-2.16, 3.05, 17.92], [-4.32, 4.58, 17.92], [-4.32, 0.0, 20.08], [-2.16, 1.53, 20.08], [-2.16, 3.05, 22.24], [-4.32, 4.58, 22.24], [-4.31, 6.04, 24.47], [-2.17, 1.49, 24.33], [-2.1, 3.11, 26.38], [-4.34, 4.47, 26.65], [-4.4, 5.7, 29.1], [-2.44, 1.32, 28.35], [-12.97, 0.46, 7.62], [-15.13, 1.74, 6.84], [-15.12, 3.03, 9.18], [-12.96, 4.57, 9.31], [-17.28, 0.01, 11.45], [-15.12, 1.55, 11.42], [-15.12, 3.05, 13.6], [0.0, 4.58, 13.6], [0.0, 0.0, 15.76], [-15.12, 1.53, 15.76], [-15.12, 3.05, 17.92], [0.0, 4.58, 17.92], [0.0, 0.0, 20.08], [-15.12, 1.53, 20.08], [-15.12, 3.05, 22.24], [0.0, 4.58, 22.24], [-17.27, 6.14, 24.44], [-15.12, 1.6, 24.4], [-15.12, 3.3, 26.45], [-0.02, 4.73, 26.72], [-0.52, 5.77, 29.26], [-15.12, 1.58, 28.38], [-8.2, 1.83, 43.54], [-9.93, 0.44, 42.67], [-8.2, 4.04, 42.55], [-9.93, 2.71, 41.67], [-8.2, 5.81, 40.9], [-9.93, 1.11, 39.8], [-8.2, 3.5, 39.7], [-9.93, 4.92, 38.82], [-8.19, 1.82, 37.97], [-9.92, 0.42, 36.99], [-8.2, 4.14, 36.92], [-9.92, 2.74, 35.93], [-8.18, 5.77, 35.12], [-9.91, 1.07, 34.22], [-8.22, 3.47, 34.04], [-9.97, 4.86, 33.05], [-8.2, 1.85, 32.23], [-9.9, 0.45, 31.38], [-8.25, 4.16, 31.12], [-10.07, 2.81, 30.35], [-11.66, 1.83, 43.54], [-13.38, 0.44, 42.67], [-11.66, 4.04, 42.55], [-13.38, 2.71, 41.67], [-11.65, 5.81, 40.9], [-13.38, 1.11, 39.8], [-11.66, 3.5, 39.7], [-13.38, 4.92, 38.82], [-11.65, 1.82, 37.97], [-13.38, 0.42, 36.99], [-11.65, 4.14, 36.92], [-13.38, 2.74, 35.93], [-11.62, 5.76, 35.13], [-13.37, 1.04, 34.23], [-11.65, 3.43, 34.06], [-13.41, 4.84, 33.13], [-11.65, 1.82, 32.24], [-13.4, 0.46, 31.43], [-11.87, 4.12, 31.13], [-13.59, 2.63, 30.27], [-15.11, 1.83, 43.54], [-16.84, 0.44, 42.67], [-15.11, 4.04, 42.55], [-16.84, 2.71, 41.67], [-15.11, 5.81, 40.9], [-16.84, 1.11, 39.8], [-15.11, 3.5, 39.7], [-16.84, 4.92, 38.82], [-15.11, 1.82, 37.97], [-16.83, 0.42, 36.99], [-15.11, 4.14, 36.92], [-16.84, 2.74, 35.93], [-15.11, 5.77, 35.15], [-16.85, 1.04, 34.23], [-15.11, 3.42, 34.22], [-16.81, 4.84, 33.13], [-15.11, 1.84, 32.35], [-16.82, 0.46, 31.43], [-15.11, 4.11, 31.41], [-16.63, 2.63, 30.27], [-1.29, 1.83, 43.54], [-3.02, 0.44, 42.67], [-1.29, 4.04, 42.55], [-3.02, 2.71, 41.67], [-1.29, 5.81, 40.9], [-3.02, 1.11, 39.8], [-1.29, 3.5, 39.7], [-3.02, 4.92, 38.82], [-1.28, 1.82, 37.97], [-3.01, 0.42, 36.99], [-1.28, 4.14, 36.92], [-3.01, 2.74, 35.93], [-1.31, 5.76, 35.12], [-3.03, 1.07, 34.22], [-1.28, 3.43, 34.06], [-2.97, 4.86, 33.05], [-1.28, 1.82, 32.24], [-3.04, 0.44, 31.38], [-1.07, 4.12, 31.14], [-2.86, 2.81, 30.36], [-4.74, 1.83, 43.54], [-6.47, 0.44, 42.67], [-4.74, 4.04, 42.55], [-6.47, 2.71, 41.67], [-4.74, 5.81, 40.9], [-6.47, 1.11, 39.8], [-4.74, 3.5, 39.7], [-6.47, 4.92, 38.82], [-4.74, 1.82, 37.97], [-6.47, 0.42, 36.99], [-4.74, 4.14, 36.92], [-6.47, 2.74, 35.93], [-4.75, 5.77, 35.12], [-6.47, 1.09, 34.2], [-4.72, 3.47, 34.04], [-6.47, 4.87, 33.06], [-4.74, 1.85, 32.23], [-6.47, 0.46, 31.35], [-4.69, 4.16, 31.12], [-6.47, 2.83, 30.35]], "largest_force_eV_per_A": 0.02}, "run_times": ["structure search with the learned potential PET-MAD and D3 (188 atoms): 373 s on 16 vCPUs (AMD EPYC).", "r²SCAN+rVV10 potentials and edges of a bulk crystal in our DFT code (2 atoms): 4 s on 16 vCPUs (AMD EPYC).", "HSE06 band edges of a bulk crystal in our DFT code (2 atoms): 8 s on 16 vCPUs (AMD EPYC).", "r²SCAN+rVV10 relaxation of a slab in our DFT code, 3 runs (88 to 188 atoms): 117 to 1,349 s each on 16 vCPUs (AMD EPYC).", "r²SCAN+rVV10 single point of a slab in our DFT code (188 atoms): 233 s on 60 vCPUs (AMD EPYC).", "r²SCAN+rVV10 single point of a slab in our DFT code, 2 runs (88 to 100 atoms): 109 to 138 s each on 16 vCPUs (AMD EPYC)."]}